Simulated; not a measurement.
{"property": "segregation of a dopant, solute or vacancy to a planar fault", "host": "Cu", "host_structure": "fcc", "fault": "top of the slip by 1/6[1 1 -2] on (1 1 1)", "guest": "As on a site of Cu", "series": ["Guests on sites of Cu at the top of the slip by 1/6[1 1 -2] on (1 1 1) in fcc Cu"], "definition": "A segregation energy is that of the cell with the guest at a site, less that with it at the reference, 11.4 Å from the fault's middle. A negative one means that the fault binds the guest. The crystal has slipped by 0.53 of the vector, where its energy is highest, so a negative one lowers the barrier to slip.", "method": "r²SCAN, with plane waves and PAW, in a fixed periodic cell of 132 sites, in which the faults lie 23 Å apart and the guest 8.8 Å from its images. The learned potential PET-MAD, which knows no charge, relaxed 15 starts, with the guest or its neighbours pushed off each site. r²SCAN relaxed every atom, from each ideal site, keeping each start's symmetry, with each atomic plane's centre held sideways. The plane waves faded out smoothly about a cutoff of 450 eV, with Gaussian smearing of 0.2 eV, and energies are taken to zero width. It was relaxed on 4×4×1 k-points, and its energy is on 7×7×2. The DFT code's search for lower electronic states ran on each final structure, on the coarser mesh, and included magnetic ones. PBEsol and RPBE repeated the main sites as single points on r²SCAN's structures, at 360 and 360 eV. The structures were scaled by 0.997 for PBEsol and 1.027 for RPBE, which brings the pure host to that functional's own volume. There is no spin–orbit coupling, and no vibration or temperature. Neighbours are listed out to 3.08 Å, or to 1.22 times the nearest one's distance if that is more.", "known_errors": "These segregation energies haven't been checked against measurements. Wider or longer cells, or denser k-meshes, moved the energies of ten substitutional solutes in nonmagnetic elemental metals by 0.005 eV (5%) on average, and at most by 0.02. Larger cells weren't tried in compounds. A search with three times the starts and no symmetry changed one of 13 cases drawn at random, none of them an interstitial, by over 0.01 eV. That was Ni in TiN, by 0.06, which can leave its site in several directions. A metal's expansion is an estimate, corrected by the finer mesh's stress and a guessed stiffness, and can differ by 0.05 Å from its relaxed structure's.", "segregation_energy_on_the_site_nearest_the_fault's_middle_eV": {"r2SCAN": -0.137, "PBEsol": -0.138, "RPBE": -0.111}, "agreement": "The methods agree on the sign. They span 0.027, or 21% of their mean size.", "sites": [{"height_ang": -1.06, "segregation_energy_eV": {"r2SCAN": -0.137, "PBEsol": -0.138, "RPBE": -0.111}, "r2SCAN": {"without_the_guest": {"neighbours_ang": "2 Cu at 2.471, 9 Cu at 2.529, 1 Cu at 3.018, 1 Cu at 3.081", "bader_charge_e": 0.0}, "neighbours_ang": "2 Cu at 2.506, 5 Cu at 2.556, 4 Cu at 2.572, 1 Cu at 3.071", "move_off_the_site_ang": 0.01, "bader_charge_e": -0.38, "segregation_on_the_coarser_mesh_eV": -0.136}}, {"height_ang": -3.13, "segregation_energy_eV": {"r2SCAN": -0.03, "PBEsol": -0.033, "RPBE": -0.022}, "r2SCAN": {"without_the_guest": {"neighbours_ang": "12 Cu at 2.529", "bader_charge_e": 0.0}, "neighbours_ang": "4 Cu at 2.559, 2 Cu at 2.563, 3 Cu at 2.571, 3 Cu at 2.579", "move_off_the_site_ang": 0.01, "bader_charge_e": -0.37, "segregation_on_the_coarser_mesh_eV": -0.039}}, {"height_ang": -5.19, "segregation_energy_eV": {"r2SCAN": -0.004}, "r2SCAN": {"without_the_guest": {"neighbours_ang": "12 Cu at 2.528", "bader_charge_e": 0.0}, "neighbours_ang": "6 Cu at 2.561, 6 Cu at 2.572", "move_off_the_site_ang": 0.0, "bader_charge_e": -0.37, "segregation_on_the_coarser_mesh_eV": -0.011}}, {"height_ang": -9.32, "segregation_energy_eV": {"r2SCAN": -0.001}, "r2SCAN": {"without_the_guest": {"neighbours_ang": "12 Cu at 2.528", "bader_charge_e": 0.0}, "neighbours_ang": "6 Cu at 2.561, 6 Cu at 2.573", "move_off_the_site_ang": 0.0, "bader_charge_e": -0.38, "segregation_on_the_coarser_mesh_eV": -0.004}}, {"height_ang": -11.39, "role": "the reference", "stands_at_eV": 0.0, "r2SCAN": {"without_the_guest": {"neighbours_ang": "12 Cu at 2.528", "bader_charge_e": 0.0}, "neighbours_ang": "6 Cu at 2.561, 6 Cu at 2.573", "move_off_the_site_ang": 0.0, "bader_charge_e": -0.38}}], "change_in_the_fault's_energy_for_each_percent_of_those_sites_mJ_per_m2": {"about": "It's an estimate for dilute guests spread at random, with no segregation. One part sums the energies on the 6 atomic planes of Cu nearest the fault, and is uncertain by about 0.9, from the reference alone. The other is from the fault's own stress, as each per cent changes the lattice by +0.147%, taken as alike along all axes.", "r2SCAN": -8.7, "its_parts": {"from_the_sites": -9.9, "from_the_lattice": 1.2}}, "relaxation_volume_at_the_reference_from_the_cell's_pressure_r2SCAN_ang3": 5.1, "clean_fault_r2SCAN": {"energy_mJ_per_m2": 187, "expansion_along_the_normal_ang": 0.06, "volume_for_each_site_ang3": 11.46}, "perfect_crystal_r2SCAN": {"space_group": "Fm-3m (225)", "unstrained_cell_to_which_the_indices_refer": {"a_ang": 3.576, "b_ang": 3.576, "c_ang": 3.576, "alpha": 90.0, "beta": 90.0, "gamma": 90.0}, "bulk_modulus_at_fixed_shape_and_sites_GPa": 162}, "structures_r2SCAN": {"about": "The atoms are those nearest the guest, in Å from it, with z along the fault's normal.", "cell_ang": [[7.585, -4.379, 0.0], [0.0, 8.759, 0.0], [-0.594, -0.343, 22.775]], "at_a_height_of_-1.06_ang": ["As 0.000 0.000 0.000", "Cu -0.584 1.129 2.160", "Cu 0.685 -1.070 2.160", "Cu 1.288 -2.206 0.006", "Cu -1.267 2.219 0.006", "Cu -1.272 -0.734 -2.092", "Cu -1.279 -2.213 0.008", "Cu -2.557 -0.001 0.008", "Cu 0.013 1.486 -2.098", "Cu 1.293 -0.732 -2.098", "Cu 1.299 2.221 0.011", "Cu 2.573 0.014 0.011", "Cu -1.882 -1.087 2.170", "Cu 1.979 1.143 2.173", "Cu 0.009 -2.928 -2.080", "Cu -2.532 1.472 -2.080", "Cu 2.551 1.473 -2.079", "Cu -0.590 -3.262 2.141", "Cu -3.120 1.120 2.141", "Cu 3.215 -1.069 2.145", "Cu 0.682 3.319 2.145", "Cu -0.587 -0.339 4.212", "Cu -1.848 3.308 2.142", "Cu 1.941 -3.254 2.142", "Cu -3.782 -2.184 0.006", "Cu 0.013 -4.375 0.007", "Cu -3.782 2.198 0.007", "Cu -1.257 3.655 -2.070", "Cu 2.537 -2.916 -2.070", "Cu -1.255 0.735 -4.142"], "at_the_reference": ["As 0.000 0.000 0.000", "Cu 1.280 2.218 0.000", "Cu 2.561 0.000 0.000", "Cu -1.280 -2.218 0.000", "Cu 1.281 -2.218 0.000", "Cu -2.561 0.000 0.000", "Cu -1.281 2.218 0.000", "Cu -1.281 -0.740 -2.104", "Cu 1.281 0.740 2.104", "Cu -1.281 0.740 2.105", "Cu 0.000 1.479 -2.105", "Cu 0.000 -1.479 2.105", "Cu 1.281 -0.740 -2.105", "Cu -2.541 -1.467 2.088", "Cu 2.541 1.467 -2.088", "Cu 2.541 -1.467 2.088", "Cu 0.000 -2.934 -2.088", "Cu 0.000 2.934 2.088", "Cu -2.541 1.467 -2.088", "Cu 3.793 2.190 0.000", "Cu 0.000 4.379 0.000", "Cu 3.793 -2.190 0.000", "Cu 3.794 -0.728 -2.077", "Cu -2.528 2.922 2.077", "Cu -1.266 3.651 -2.077", "Cu -1.267 -3.650 2.077", "Cu 1.267 3.650 -2.077", "Cu 1.266 -3.651 2.077", "Cu 2.528 -2.922 -2.077", "Cu -3.794 0.728 2.077"]}, "run_times": ["r²SCAN relaxation of the perfect crystal, in the DFT code (1 atoms): 12 s on 8 vCPUs (AMD EPYC).", "r²SCAN single points of the perfect crystal, in the DFT code (11 atoms): 170 s on 8 vCPUs (AMD EPYC).", "r²SCAN relaxations and single points along a slip, in the DFT code, 2 runs (11 atoms): 108 to 1,056 s each on 16 vCPUs (AMD EPYC).", "a search of a guest's sites and forms on the learned potential PET-MAD (132 atoms): 42 s on 16 vCPUs (Intel Xeon).", "r²SCAN runs of the wide cell without a guest, in the DFT code, 2 runs (132 atoms): 89 to 477 s each on 16 vCPUs (AMD EPYC).", "r²SCAN relaxation and single point of a guest at one site, in the DFT code, 5 runs (132 atoms): 993 to 1,644 s each on 16 vCPUs (AMD EPYC).", "PBEsol search for the perfect crystal's volume, in the DFT code (1 atoms): 4 s on 8 vCPUs (AMD EPYC).", "PBEsol single points on r²SCAN's structures, in the DFT code, 3 runs (132 atoms): 480 to 586 s each on 16 vCPUs (AMD EPYC).", "RPBE search for the perfect crystal's volume, in the DFT code (1 atoms): 6 s on 8 vCPUs (AMD EPYC).", "RPBE single points on r²SCAN's structures, in the DFT code, 3 runs (132 atoms): 327 to 471 s each on 16 vCPUs (AMD EPYC)."]}